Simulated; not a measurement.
{"series": "On the (10-14) face of a dichloride of the CdCl₂ type, a metal atom takes 2 CH₃CN", "what_changes": "the compound", "about": "These values are gathered from the members' own records, and the series may have further members that aren't given here. A pair of members is compared in the methods that have both. The methods disagree on it if two put it in opposite orders, each by more than any stated margin, and it's otherwise too close to tell if one is within that margin. Signs are counted likewise. A percentage is null where the mean size is within the margin. Agreement between methods doesn't show that they're right.", "quantities": [{"quantity": "the energy to take up the last ligand, in eV", "methods_and_checks": ["A model of a step in thermal atomic layer etching. Materials and reagents are varied systematically, so this pair needn't be a known or workable etch. Each value is the energy of its equation's right side less the left, so a large positive one is a very unfavourable step. What isn't in square brackets is a gas. Each gas is the one written molecule, though some would condense or form dimers, as those of Al and Ga do strongly. Plane-wave PAW DFT, with no zero-point terms. Learned potentials proposed the structures, r²SCAN+rVV10 converged them, and any other method is a single point on those. RPBE has no dispersion term, so can put a state that dispersion binds, as it does a large adsorbed molecule, far too high. This sort of step hasn't been checked against measurements on surfaces. With two or more ligands on the atom, one search alone can miss a far lower form. "], "members": [{"member": "CoCl₂", "note": "[Co with 1 CH₃CN] + CH₃CN → [Co with 2 CH₃CN]. With 2 CH₃CN, a form with a ligand on a neighbouring atom may lie lower. With 2 CH₃CN, 1 of the surface's own Cl has gone to a new site, and that state's energy includes this, on which the methods can differ much. HSE06-D3(BJ) is less sure here.", "r²SCAN+rVV10": -0.66, "HSE06-D3(BJ)": -0.54, "rev-vdW-DF2": -0.6, "RPBE": 0.08, "ωB97M-V": -0.59}, {"member": "FeCl₂", "note": "[Fe with 1 CH₃CN] + CH₃CN → [Fe with 2 CH₃CN]. With 2 CH₃CN, a form with a ligand on a neighbouring atom may lie lower. With 2 CH₃CN, 1 of the surface's own Cl has gone to a new site, and that state's energy includes this, on which the methods can differ much. HSE06-D3(BJ), RPBE and rev-vdW-DF2 are less sure here. Its own record lists a doubt.", "r²SCAN+rVV10": -0.75, "HSE06-D3(BJ)": -0.61}, {"member": "MgCl₂", "note": "[Mg with 1 CH₃CN] + CH₃CN → [Mg with 2 CH₃CN]. With 2 CH₃CN, 1 of the surface's own Cl has gone to a new site, and that state's energy includes this, on which the methods can differ much.", "r²SCAN+rVV10": -0.64, "HSE06-D3(BJ)": -0.6, "rev-vdW-DF2": -0.51, "RPBE": 0.1, "ωB97M-V": -0.65}, {"member": "MnCl₂", "note": "[Mn with 1 CH₃CN] + CH₃CN → [Mn with 2 CH₃CN]. With 2 CH₃CN, 1 of the surface's own Cl has gone to a new site, and that state's energy includes this, on which the methods can differ much.", "r²SCAN+rVV10": -0.61, "HSE06-D3(BJ)": -0.55, "rev-vdW-DF2": -0.52, "RPBE": 0.07, "ωB97M-V": -0.59}, {"member": "NiCl₂", "note": "[Ni with 1 CH₃CN] + CH₃CN → [Ni with 2 CH₃CN]. With 2 CH₃CN, 1 of the surface's own Cl has gone to a new site, and that state's energy includes this, on which the methods can differ much.", "r²SCAN+rVV10": -0.6, "HSE06-D3(BJ)": -0.52, "rev-vdW-DF2": -0.44, "RPBE": 0.3, "ωB97M-V": -0.6}]}, {"quantity": "the energy for the atom to leave with its ligands, in eV", "methods_and_checks": ["A model of a step in thermal atomic layer etching. Materials and reagents are varied systematically, so this pair needn't be a known or workable etch. Each value is the energy of its equation's right side less the left, so a large positive one is a very unfavourable step. What isn't in square brackets is a gas. Each gas is the one written molecule, though some would condense or form dimers, as those of Al and Ga do strongly. Plane-wave PAW DFT, with no zero-point terms. Learned potentials proposed the structures, r²SCAN+rVV10 converged them, and any other method is a single point on those. RPBE has no dispersion term, so can put a state that dispersion binds, as it does a large adsorbed molecule, far too high. This sort of step hasn't been checked against measurements on surfaces. With two or more ligands on the atom, one search alone can miss a far lower form. "], "members": [{"member": "CoCl₂", "note": "[Co with 2 CH₃CN] → [vacancy] + CoCl₂(CH₃CN)₂. With 2 CH₃CN, a form with a ligand on a neighbouring atom may lie lower. With 2 CH₃CN, 1 of the surface's own Cl has gone to a new site, and that state's energy includes this, on which the methods can differ much. HSE06-D3(BJ) is less sure here.", "r²SCAN+rVV10": 2.37, "HSE06-D3(BJ)": 2.58, "rev-vdW-DF2": 1.66, "RPBE": -0.22, "ωB97M-V": 2.89}, {"member": "FeCl₂", "note": "[Fe with 2 CH₃CN] → [vacancy] + FeCl₂(CH₃CN)₂. With 2 CH₃CN, a form with a ligand on a neighbouring atom may lie lower. With 2 CH₃CN, 1 of the surface's own Cl has gone to a new site, and that state's energy includes this, on which the methods can differ much. HSE06-D3(BJ), RPBE and rev-vdW-DF2 are less sure here. Its own record lists a doubt.", "r²SCAN+rVV10": 2.03, "HSE06-D3(BJ)": 3.25, "rev-vdW-DF2": 0.99}, {"member": "MgCl₂", "note": "[Mg with 2 CH₃CN] → [vacancy] + MgCl₂(CH₃CN)₂. With 2 CH₃CN, 1 of the surface's own Cl has gone to a new site, and that state's energy includes this, on which the methods can differ much.", "r²SCAN+rVV10": 2.96, "HSE06-D3(BJ)": 3.06, "rev-vdW-DF2": 2.64, "RPBE": 0.89, "ωB97M-V": 3.08}, {"member": "MnCl₂", "note": "[Mn with 2 CH₃CN] → [vacancy] + MnCl₂(CH₃CN)₂. With 2 CH₃CN, 1 of the surface's own Cl has gone to a new site, and that state's energy includes this, on which the methods can differ much.", "r²SCAN+rVV10": 2.68, "HSE06-D3(BJ)": 2.88, "rev-vdW-DF2": 2.16, "RPBE": 0.31, "ωB97M-V": 2.99}, {"member": "NiCl₂", "note": "[Ni with 2 CH₃CN] → [vacancy] + NiCl₂(CH₃CN)₂. With 2 CH₃CN, 1 of the surface's own Cl has gone to a new site, and that state's energy includes this, on which the methods can differ much. In r²SCAN+rVV10 another spin of NiCl₂(CH₃CN)₂ lies within 0.3 eV, which the other methods didn't calculate and may prefer.", "r²SCAN+rVV10": 3.14, "HSE06-D3(BJ)": 2.98, "rev-vdW-DF2": 2.66, "RPBE": 0.56, "ωB97M-V": 3.32}]}, {"quantity": "the energy of the whole removal from this site, in eV", "methods_and_checks": ["A model of a step in thermal atomic layer etching. Materials and reagents are varied systematically, so this pair needn't be a known or workable etch. Each value is the energy of its equation's right side less the left, so a large positive one is a very unfavourable step. What isn't in square brackets is a gas. Each gas is the one written molecule, though some would condense or form dimers, as those of Al and Ga do strongly. Plane-wave PAW DFT, with no zero-point terms. Learned potentials proposed the structures, r²SCAN+rVV10 converged them, and any other method is a single point on those. RPBE has no dispersion term, so can put a state that dispersion binds, as it does a large adsorbed molecule, far too high. This sort of step hasn't been checked against measurements on surfaces. With two or more ligands on the atom, one search alone can miss a far lower form. "], "members": [{"member": "CoCl₂", "note": "[surface] + 2 CH₃CN → [vacancy] + CoCl₂(CH₃CN)₂. HSE06-D3(BJ) is less sure here.", "r²SCAN+rVV10": 0.88, "HSE06-D3(BJ)": 1.27, "rev-vdW-DF2": 0.34, "RPBE": -0.42, "ωB97M-V": 1.51}, {"member": "FeCl₂", "note": "[surface] + 2 CH₃CN → [vacancy] + FeCl₂(CH₃CN)₂. HSE06-D3(BJ), RPBE and rev-vdW-DF2 are less sure here. Its own record lists a doubt.", "r²SCAN+rVV10": 0.46, "HSE06-D3(BJ)": 1.86, "rev-vdW-DF2": -0.27, "RPBE": -1.07}, {"member": "MgCl₂", "note": "[surface] + 2 CH₃CN → [vacancy] + MgCl₂(CH₃CN)₂.", "r²SCAN+rVV10": 1.4, "HSE06-D3(BJ)": 1.57, "rev-vdW-DF2": 1.28, "RPBE": 0.53, "ωB97M-V": 1.52}, {"member": "MnCl₂", "note": "[surface] + 2 CH₃CN → [vacancy] + MnCl₂(CH₃CN)₂.", "r²SCAN+rVV10": 1.19, "HSE06-D3(BJ)": 1.5, "rev-vdW-DF2": 0.86, "RPBE": 0.04, "ωB97M-V": 1.54}, {"member": "NiCl₂", "note": "[surface] + 2 CH₃CN → [vacancy] + NiCl₂(CH₃CN)₂. In r²SCAN+rVV10 another spin of NiCl₂(CH₃CN)₂ lies within 0.3 eV, which the other methods didn't calculate and may prefer.", "r²SCAN+rVV10": 1.64, "HSE06-D3(BJ)": 1.66, "rev-vdW-DF2": 1.43, "RPBE": 0.5, "ωB97M-V": 1.89}], "agreement": {"margin": 0.03, "all methods but RPBE": {"on_each_member's_sign": {"agree": 4, "disagree": 1}, "on_each_pair's_order": {"agree": 3, "disagree": 4, "too_close_to_tell": 3}}, "all methods": {"on_each_member's_sign": {"agree": 3, "disagree": 2}, "on_each_pair's_order": {"agree": 2, "disagree": 4, "too_close_to_tell": 4}}, "HSE06-D3(BJ) against r²SCAN+rVV10": {"on_each_member's_sign": {"agree": 5, "disagree": 0}, "on_each_pair's_order": {"agree": 6, "disagree": 4}, "mean_difference": 0.458, "mean_absolute_difference_as_percent_of_the_mean_size": 41.1, "mean_absolute_difference_in_changes_between_members_as_percent_of_their_mean_size": 103.5}, "rev-vdW-DF2 against r²SCAN+rVV10": {"on_each_member's_sign": {"agree": 4, "disagree": 1}, "on_each_pair's_order": {"agree": 10, "disagree": 0}, "mean_difference": -0.386, "mean_absolute_difference_as_percent_of_the_mean_size": 34.6, "mean_absolute_difference_in_changes_between_members_as_percent_of_their_mean_size": 53.8}, "ωB97M-V against r²SCAN+rVV10": {"on_each_member's_sign": {"agree": 4, "disagree": 0}, "on_each_pair's_order": {"agree": 3, "disagree": 0, "too_close_to_tell": 3}, "mean_difference": 0.338, "mean_absolute_difference_as_percent_of_the_mean_size": 26.4, "mean_absolute_difference_in_changes_between_members_as_percent_of_their_mean_size": 65.5}, "RPBE against r²SCAN+rVV10": {"on_each_member's_sign": {"agree": 3, "disagree": 2}, "on_each_pair's_order": {"agree": 9, "disagree": 0, "too_close_to_tell": 1}, "mean_difference": -1.2, "mean_absolute_difference_as_percent_of_the_mean_size": 107.5, "mean_absolute_difference_in_changes_between_members_as_percent_of_their_mean_size": 51.4}}}, {"quantity": "the energy of the whole removal from the bulk crystal, in eV", "methods_and_checks": ["A model of a step in thermal atomic layer etching. Materials and reagents are varied systematically, so this pair needn't be a known or workable etch. Each value is the energy of its equation's right side less the left, so a large positive one is a very unfavourable step. What isn't in square brackets is a gas. Each gas is the one written molecule, though some would condense or form dimers, as those of Al and Ga do strongly. Plane-wave PAW DFT, with no zero-point terms. Learned potentials proposed the structures, r²SCAN+rVV10 converged them, and any other method is a single point on those. RPBE has no dispersion term, so can put a state that dispersion binds, as it does a large adsorbed molecule, far too high. This sort of step hasn't been checked against measurements on surfaces. With two or more ligands on the atom, one search alone can miss a far lower form. "], "members": [{"member": "CoCl₂", "note": "[Co's share of the crystal] + 2 CH₃CN → CoCl₂(CH₃CN)₂.", "r²SCAN+rVV10": 0.33, "HSE06-D3(BJ)": 0.6, "rev-vdW-DF2": 0.11, "RPBE": -0.52, "ωB97M-V": 0.78}, {"member": "FeCl₂", "note": "[Fe's share of the crystal] + 2 CH₃CN → FeCl₂(CH₃CN)₂. Its own record lists a doubt.", "r²SCAN+rVV10": 0.21, "rev-vdW-DF2": 0.1}, {"member": "MgCl₂", "note": "[Mg's share of the crystal] + 2 CH₃CN → MgCl₂(CH₃CN)₂.", "r²SCAN+rVV10": 0.72, "HSE06-D3(BJ)": 0.87, "rev-vdW-DF2": 0.63, "RPBE": 0.07, "ωB97M-V": 0.83}, {"member": "MnCl₂", "note": "[Mn's share of the crystal] + 2 CH₃CN → MnCl₂(CH₃CN)₂.", "r²SCAN+rVV10": 0.67, "HSE06-D3(BJ)": 0.9, "rev-vdW-DF2": 0.45, "RPBE": -0.16, "ωB97M-V": 0.92}, {"member": "NiCl₂", "note": "[Ni's share of the crystal] + 2 CH₃CN → NiCl₂(CH₃CN)₂. In r²SCAN+rVV10 another spin of NiCl₂(CH₃CN)₂ lies within 0.3 eV, which the other methods didn't calculate and may prefer.", "r²SCAN+rVV10": 0.83, "HSE06-D3(BJ)": 0.92, "rev-vdW-DF2": 0.71, "RPBE": 0.0, "ωB97M-V": 1.05}]}]}